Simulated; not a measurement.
{"material": "perovskite SrTiO₃ with 4 Na for Sr and 4 Ta for Ti in 8 formula units, with its cations in a quasi-random order, stress-free", "wanted": "its energy against competing phases", "series": ["perovskite SrTiO₃ with 4 M for Sr and 4 Ta for Ti in 8 formula units, with its cations in a quasi-random order, stress-free: M changes", "perovskite SrTiO₃ with n times 1 Na for Sr and 1 Ta for Ti, with its cations in a quasi-random order, stress-free: the share changes", "perovskite SrTiO₃ with 4 Na for Sr and 4 M for Ti in 8 formula units, with its cations in a quasi-random order, stress-free: M changes", "perovskite SrTiO₃ with 4 Na for Sr in 8 formula units, made neutral, with its cations in a quasi-random order, stress-free: what makes it neutral changes", "perovskite ATiO₃ with 4 Na for A and 4 Ta for Ti in 8 formula units, with its cations in a quasi-random order, stress-free: A changes"], "method": "Plane-wave PAW DFT in VASP 6.6.1 (a patched build, r10 and r13), at 0 K and without spin, in a neutral periodic cell, Sr₄Na₄Ti₄Ta₄O₂₄. It has a cutoff of 600 eV, mostly the GW potentials, a correction for Pulay stress, and 8 k-points, moved a quarter of a step off Γ. Its cations' order is the one in that cell whose pair correlations are nearest to a random alloy's. The learned potential PET-MAD searched for distortions from 34 shaken starts, and PBEsol relaxed its lowest 3 minima and went on from the lowest. As the cell repeats, its added Na and Ta atoms form an endless network of sites under 4 Å apart. Each functional relaxed the atoms and the lattice itself, and went on downhill wherever a vibration at Γ was unstable, alone or with a strain, whose stiffness was taken from the learned potential. So only distortions with this cell's period were tried. Each other phase has its own search and relaxations, in a cell and on a k-mesh of its own. HSE06's energies are for the r²SCAN+rVV10 structures, as PBEsol's on a fine k-mesh plus the hybrid's change from it on a coarse one.", "definitions": "A formula unit is that of the undoped host, SrTiO₃, with its share of any added or missing atoms. Energies have no zero-point or thermal part, and no surfaces. A cell's framework is the bonds of the cations on Ti's sites, up to 1.3 times each one's mean length. The cell counts as its phase while it keeps most of the ideal framework's bonds, gains few others, and keeps roughly its shape, so it may be tilted, distorted, or rebuilt around a dopant. Coordinations are Hoppe's effective ones. Other compounds of these elements, which weren't tried, may lie lower.", "known_errors": ["These energies have no check against measurements for such oxides.", "In four cases, finer k-meshes moved these energies by up to 1.5 meV per formula unit (6% of that difference), and HSE06's by up to 4 meV (1% of that one).", "A doped cell is one arrangement, and not an average over them. So the arrangement, and the cell's shape, can decide the sign of a change, and of a trend with the share.", "The learned potential slightly favours polar forms. Of the first 135 cells that were searched again from another seed, two ended lower, by 1 and 4 meV per formula unit. "], "a_formula_unit_could_split_into": {"perovskite SrTiO₃": 0.5, "perovskite NaTaO₃": 0.5}, "its energy over the compounds into which it could split, in meV per formula unit": {"methods_agree_on_the_sign": "yes"}, "each_phase_in_r²SCAN+rVV10": {"perovskite": {"space_group": "P1", "a_b_c_A": [3.904, 3.929, 3.878], "volume_per_formula_unit_A3": 59.49, "mean_bond_A_and_coordination": {"Sr": [2.68, 10.4], "Na": [2.611, 8.6], "Ti": [1.941, 5.5], "Ta": [1.975, 5.9]}, "framework's_bonds": {"ideal": 48, "lost": 0, "new": 0}, "largest_shift_from_an_ideal_site_A": 0.45, "HSE06_gap_eV": 3.7}, "perovskite SrTiO₃": {"space_group": "Cc", "a_b_c_A": [3.899, 3.899, 3.894], "volume_per_formula_unit_A3": 59.2, "mean_bond_A_and_coordination": {"Sr": [2.743, 11.7], "Ti": [1.949, 5.9]}, "framework's_bonds": {"ideal": 24, "lost": 0, "new": 0}, "largest_shift_from_an_ideal_site_A": 0.13, "HSE06_gap_eV": 3.49}, "perovskite NaTaO₃": {"space_group": "Pnma", "a_b_c_A": [3.866, 3.866, 3.871], "volume_per_formula_unit_A3": 57.84, "mean_bond_A_and_coordination": {"Na": [2.517, 7.7], "Ta": [1.979, 6.0]}, "framework's_bonds": {"ideal": 24, "lost": 0, "new": 0}, "largest_shift_from_an_ideal_site_A": 0.43, "HSE06_gap_eV": 4.28}}, "run_times": ["a search with the learned potential PET-MAD, 3 runs (20 to 40 atoms): 101 to 504 s each on 16 vCPUs (AMD EPYC, Intel Xeon).", "PBEsol relaxation in VASP, 4 runs (40 atoms): 273 to 358 s each on 32 vCPUs (AMD EPYC, Intel Xeon).", "PBEsol forces on displaced atoms in VASP, 13 runs (40 atoms): 1,136 to 2,122 s each on 32 vCPUs (AMD EPYC, Intel Xeon).", "r²SCAN+rVV10 relaxation in VASP, 3 runs (40 atoms): 973 to 1,565 s each on 32 vCPUs (AMD EPYC).", "PBEsol permittivity and Born charges by perturbation theory in VASP, 2 runs (40 atoms): 1,030 to 1,467 s each on 32 vCPUs (AMD EPYC).", "r²SCAN+rVV10 forces on displaced atoms in VASP, 16 runs (40 atoms): 805 to 1,891 s each on 32 vCPUs (AMD EPYC, Intel Xeon).", "r²SCAN+rVV10 forces on a crystal that slides across the grid in VASP, 14 runs (20 to 40 atoms): 260 to 3,092 s each on 16 vCPUs (AMD EPYC, Intel Xeon).", "r²SCAN+rVV10 relaxation under constant forces in VASP, 6 runs (40 atoms): 1,239 to 2,080 s each on 32 vCPUs (AMD EPYC, Intel Xeon).", "r²SCAN+rVV10 levels on a fine mesh in VASP (40 atoms): 1,074 s on 32 vCPUs (AMD EPYC).", "PBEsol relaxation under constant forces in VASP, 2 runs (40 atoms): 435 to 746 s each on 32 vCPUs (AMD EPYC, Intel Xeon).", "PBEsol levels on a fine mesh in VASP, 2 runs (40 atoms): 840 to 973 s each on 32 vCPUs (AMD EPYC, Intel Xeon).", "LDA relaxation in VASP (40 atoms): 449 s on 32 vCPUs (AMD EPYC).", "LDA forces on displaced atoms in VASP, 8 runs (40 atoms): 228 to 2,051 s each on 32 vCPUs (AMD EPYC).", "LDA permittivity and Born charges by perturbation theory in VASP (40 atoms): 1,288 s on 32 vCPUs (AMD EPYC).", "LDA relaxation under constant forces in VASP, 2 runs (40 atoms): 351 to 361 s each on 32 vCPUs (AMD EPYC, Intel Xeon).", "LDA levels on a fine mesh in VASP (40 atoms): 414 s on 32 vCPUs (AMD EPYC).", "HSE06 single point in VASP, 3 runs (20 to 40 atoms): 371 to 2,497 s each on 32 vCPUs (AMD EPYC).", "dielectric-dependent hybrid single point in VASP (40 atoms): 1,248 s on 32 vCPUs (AMD EPYC).", "PBEsol relaxation in VASP, 5 runs (20 atoms): 74 to 316 s each on 16 vCPUs (AMD EPYC, Intel Xeon).", "PBEsol forces on displaced atoms in VASP, 4 runs (20 atoms): 404 to 1,289 s each on 16 vCPUs (AMD EPYC, Intel Xeon).", "r²SCAN+rVV10 relaxation in VASP, 3 runs (20 atoms): 293 to 1,237 s each on 16 vCPUs (AMD EPYC).", "PBEsol permittivity and Born charges by perturbation theory in VASP, 2 runs (20 atoms): 524 to 1,308 s each on 16 vCPUs (AMD EPYC).", "r²SCAN+rVV10 forces on displaced atoms in VASP, 6 runs (20 atoms): 590 to 849 s each on 16 vCPUs (AMD EPYC).", "LDA relaxation in VASP, 2 runs (20 atoms): 160 to 856 s each on 16 vCPUs (AMD EPYC).", "LDA forces on displaced atoms in VASP, 3 runs (20 atoms): 135 to 421 s each on 16 vCPUs (AMD EPYC).", "PBEsol levels on a fine mesh in VASP, 2 runs (20 atoms): 158 to 176 s each on 16 vCPUs (AMD EPYC)."]}